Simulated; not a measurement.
{"formula": "Ca6AlN5", "space_group": "P6_3/mcm", "property": "infrared spectrum", "method": {"name": "r²SCAN, from the harmonic vibrations at Γ and the Born charges", "program": "dft", "known_error": "In our tests of r²SCAN on 200 measured infrared and Raman lines of 41 crystals, half of the frequencies were within 1.6% and nine in ten within 7%, soft ones worst, but no intensity was compared with a measurement."}, "notes": ["Only a few kinds of bond are examined in naming a mode's motion, so it may also stretch others.", "The lines are at their harmonic, transverse frequencies. Stability away from Γ wasn't calculated. Intensities are areas, averaged over directions and for a mole of the formula as it's written. A relative one has the largest as 100, and is null where symmetry forbids the line. Brackets give the direction of the field that is absorbed. Only the main shares of the kinetic energy are given."], "structure": {"cell": {"a": 6.282, "c": 12.116}, "sites": [["Ca", "12k", 0.4132, 0, 0.1232], ["Al", "2a", 0, 0, 0.25], ["N", "4d", "1/3", "2/3", 0], ["N", "6g", 0.7118, 0, 0.25]], "relaxed_in": "r²SCAN", "starting_structure": "a guess, made by putting other elements into another crystal's structure, and relaxing or resizing it with learned potentials"}, "values": {"infrared_active_lines": 10, "strongest_line_cm-1": 351, "its_intensity_km_per_mol": 2888, "total_intensity_km_per_mol": 10060, "highest_polar_longitudinal_frequency_cm-1": 829, "lines": [{"frequency_cm-1": 55, "symmetry": "E2u", "relative_intensity": null, "raman_active": false, "kinetic_energy": "Ca 85%, N 15%"}, {"frequency_cm-1": 98, "symmetry": "E2g", "relative_intensity": null, "raman_active": true, "kinetic_energy": "Ca 64%, N 22%"}, {"frequency_cm-1": 119, "symmetry": "E1g", "relative_intensity": null, "raman_active": true, "kinetic_energy": "Ca 88%"}, {"frequency_cm-1": 132, "symmetry": "E2u", "relative_intensity": null, "raman_active": false, "kinetic_energy": "Ca 94%"}, {"frequency_cm-1": 134, "symmetry": "A2u (∥ c)", "relative_intensity": 1, "raman_active": false, "kinetic_energy": "Ca 92%"}, {"frequency_cm-1": 143, "symmetry": "B2g", "relative_intensity": null, "raman_active": false, "kinetic_energy": "Ca 94%"}, {"frequency_cm-1": 181, "symmetry": "B1u", "relative_intensity": null, "raman_active": false, "kinetic_energy": "Ca 100%"}, {"frequency_cm-1": 181, "symmetry": "A2g", "relative_intensity": null, "raman_active": false, "kinetic_energy": "N 74%, Ca 26%", "motion": "turns AlN₃ groups"}, {"frequency_cm-1": 186, "symmetry": "E1g", "relative_intensity": null, "raman_active": true, "kinetic_energy": "Ca 89%"}, {"frequency_cm-1": 186, "symmetry": "E1u (⊥ c)", "relative_intensity": 43, "raman_active": false, "kinetic_energy": "N 46%, Ca 38%, Al 16%", "motion": "shifts AlN₃ groups"}, {"frequency_cm-1": 189, "symmetry": "A1g", "relative_intensity": null, "raman_active": true, "kinetic_energy": "Ca 100%"}, {"frequency_cm-1": 191, "symmetry": "E2g", "relative_intensity": null, "raman_active": true, "kinetic_energy": "Ca 64%, N 26%"}, {"frequency_cm-1": 195, "symmetry": "B2u", "relative_intensity": null, "raman_active": false, "kinetic_energy": "N 81%, Ca 19%", "motion": "turns AlN₃ groups"}, {"frequency_cm-1": 197, "symmetry": "B2g", "relative_intensity": null, "raman_active": false, "kinetic_energy": "Ca 45%, Al 34%, N 21%"}, {"frequency_cm-1": 213, "symmetry": "E1u (⊥ c)", "relative_intensity": 0, "raman_active": false, "kinetic_energy": "Ca 93%"}, {"frequency_cm-1": 216, "symmetry": "B1u", "relative_intensity": null, "raman_active": false, "kinetic_energy": "Ca 85%, N 15%"}, {"frequency_cm-1": 231, "symmetry": "E1g", "relative_intensity": null, "raman_active": true, "kinetic_energy": "Ca 80%, N 20%"}, {"frequency_cm-1": 245, "symmetry": "E2u", "relative_intensity": null, "raman_active": false, "kinetic_energy": "Ca 89%"}, {"frequency_cm-1": 250, "symmetry": "A2u (∥ c)", "relative_intensity": 46, "raman_active": false, "kinetic_energy": "Al 42%, N 33%, Ca 25%", "motion": "shifts AlN₃ groups"}, {"frequency_cm-1": 250, "symmetry": "E2g", "relative_intensity": null, "raman_active": true, "kinetic_energy": "Ca 60%, N 40%"}, {"frequency_cm-1": 266, "symmetry": "B1g", "relative_intensity": null, "raman_active": false, "kinetic_energy": "Ca 95%"}, {"frequency_cm-1": 268, "symmetry": "E2g", "relative_intensity": null, "raman_active": true, "kinetic_energy": "Ca 94%"}, {"frequency_cm-1": 273, "symmetry": "E1u (⊥ c)", "relative_intensity": 21, "raman_active": false, "kinetic_energy": "Ca 73%, N 27%"}, {"frequency_cm-1": 277, "symmetry": "E2u", "relative_intensity": null, "raman_active": false, "kinetic_energy": "N 78%, Ca 22%", "motion": "turns AlN₃ groups"}, {"frequency_cm-1": 284, "symmetry": "E1g", "relative_intensity": null, "raman_active": true, "kinetic_energy": "N 58%, Ca 42%", "motion": "turns AlN₃ groups"}, {"frequency_cm-1": 305, "symmetry": "A1u", "relative_intensity": null, "raman_active": false, "kinetic_energy": "Ca 100%"}, {"frequency_cm-1": 316, "symmetry": "A2g", "relative_intensity": null, "raman_active": false, "kinetic_energy": "Ca 70%, N 30%"}, {"frequency_cm-1": 333, "symmetry": "B2g", "relative_intensity": null, "raman_active": false, "kinetic_energy": "Al 52%, Ca 48%"}, {"frequency_cm-1": 342, "symmetry": "A1g", "relative_intensity": null, "raman_active": true, "kinetic_energy": "Ca 100%"}, {"frequency_cm-1": 343, "symmetry": "B2u", "relative_intensity": null, "raman_active": false, "kinetic_energy": "Ca 81%, N 19%"}, {"frequency_cm-1": 351, "symmetry": "E1u (⊥ c)", "relative_intensity": 100, "raman_active": false, "kinetic_energy": "N 87%"}, {"frequency_cm-1": 361, "symmetry": "E2u", "relative_intensity": null, "raman_active": false, "kinetic_energy": "N 89%"}, {"frequency_cm-1": 365, "symmetry": "B1g", "relative_intensity": null, "raman_active": false, "kinetic_energy": "N 95%"}, {"frequency_cm-1": 366, "symmetry": "A2g", "relative_intensity": null, "raman_active": false, "kinetic_energy": "N 96%"}, {"frequency_cm-1": 379, "symmetry": "A2u (∥ c)", "relative_intensity": 46, "raman_active": false, "kinetic_energy": "N 50%, Al 42%", "motion": "bends AlN₃ groups"}, {"frequency_cm-1": 399, "symmetry": "E2g", "relative_intensity": null, "raman_active": true, "kinetic_energy": "N 75%, Al 16%"}, {"frequency_cm-1": 431, "symmetry": "E1g", "relative_intensity": null, "raman_active": true, "kinetic_energy": "N 100%"}, {"frequency_cm-1": 438, "symmetry": "E1u (⊥ c)", "relative_intensity": 2, "raman_active": false, "kinetic_energy": "N 56%, Al 29%, Ca 15%", "motion": "bends AlN₃ groups"}, {"frequency_cm-1": 457, "symmetry": "E2g", "relative_intensity": null, "raman_active": true, "kinetic_energy": "N 74%, Al 17%"}, {"frequency_cm-1": 464, "symmetry": "B2g", "relative_intensity": null, "raman_active": false, "kinetic_energy": "N 76%", "motion": "bends AlN₃ groups"}, {"frequency_cm-1": 492, "symmetry": "A2u (∥ c)", "relative_intensity": 12, "raman_active": false, "kinetic_energy": "N 94%"}, {"frequency_cm-1": 557, "symmetry": "B1u", "relative_intensity": null, "raman_active": false, "kinetic_energy": "N 85%, Ca 15%"}, {"frequency_cm-1": 731, "symmetry": "B1u", "relative_intensity": null, "raman_active": false, "kinetic_energy": "N 99%", "motion": "stretches Al–N symmetrically"}, {"frequency_cm-1": 731, "symmetry": "A1g", "relative_intensity": null, "raman_active": true, "kinetic_energy": "N 99%", "motion": "stretches Al–N symmetrically"}, {"frequency_cm-1": 788, "symmetry": "E1u (⊥ c)", "relative_intensity": 76, "raman_active": false, "kinetic_energy": "N 61%, Al 39%", "motion": "stretches Al–N antisymmetrically"}, {"frequency_cm-1": 789, "symmetry": "E2g", "relative_intensity": null, "raman_active": true, "kinetic_energy": "N 61%, Al 39%", "motion": "stretches Al–N antisymmetrically"}]}, "ground_state": {"method": "r²SCAN", "program": "dft", "energy_above_hull_meV_per_atom": 8, "magnetic_order": "none"}, "notes_on_the_results": {"notes": ["By symmetry, the optical modes are 3A1g + 5E1g + 7E2g, seen in Raman spectra alone; 4A2u + 6E1u, seen in infrared spectra alone; and A1u + 3A2g + 2B1g + 4B1u + 4B2g + 2B2u + 5E2u, seen in neither.", "The Born charges, as means over directions and each element's atoms, are 2.02 for Ca, 1.49 for Al and −2.72 for N. A line's dipole needn't follow from the mean Born charges, since their principal values run from −0.25 to 2.36 for Al and from −3.13 to −2.16 for N.", "The remaining notes are on the crystal's structure and ground state.", "At its size, the gap in r²SCAN is typically 20 to 40% too narrow, by our tests, and can be under half the real one."]}, "run_times": {"this_property": ["r²SCAN DFPT Γ-point phonons, permittivity and Born charges with their ground state (24 atoms, 75 k-points, further k-points of its own for the field's response): 67 s on 16 vCPUs (AMD EPYC)."]}}